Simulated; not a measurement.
{"series": "Core-level shifts of the host's atoms around a guest on a site of Si next to Si on a site of Hf in hafnon, HfSiO₄", "what_changes": "the guest and the charge, and with them at times the shape or the kind of site", "about": "These values are gathered from the members' own records, and the series may have further members that aren't given here. A pair of members is compared in the methods that have both. The methods disagree on it if two put it in opposite orders, each by more than any stated margin, and it's otherwise too close to tell if one is within that margin. Signs are counted likewise. A percentage is null where the mean size is within the margin. Agreement between methods doesn't show that they're right.", "quantities": [{"quantity": "the Si 2p shift of the defect's own Si, or else of the one whose bonds it changes most, or if our count of bonds finds none, of the one within 5.5 Å that has the largest initial-state shift, against its own site in the perfect crystal (or, if it's on none, the mean of the sites), in eV", "methods_and_checks": ["Each is a ΔSCF shift in VASP, with a whole core hole, on r²SCAN's structure in a cell of 180 sites, and is positive for a higher binding energy. A small v is a vacancy. This method missed its lab check: r²SCAN's shifts of hosts' atoms were a mean 56% off those measured for the same bonds at surfaces, at interfaces and in films, mostly too large at charged defects and too small at neutral ones, and its shifts of guests were 89% off. That of Si–H in silicon had the wrong sign, and no metal's line was checked. In our tests on a few gas molecules, the frozen core of this PAW file for Si made Si 2p shifts about 10% larger than all-electron ΔSCF's in PySCF with bonds to F or Cl, and about 20% with bonds to O."], "members": [{"member": "Al_Si–Si_Hf(-1)", "note": "The Si is part of the defect itself, on no site of Si's own or sharing one, and has 5 O at 1.70 to 1.91 Å and 1 Si at 2.55 Å.", "r²SCAN": 1.78, "HSE06": 1.87, "PBEsol": 1.64}, {"member": "B_Si–Si_Hf(-1)", "note": "The Si is part of the defect itself, on no site of Si's own or sharing one, and has 5 O at 1.70 to 1.91 Å. Another Si's initial-state shift in r²SCAN is the other way, -0.85 eV against this one's +1.82.", "r²SCAN": 1.52, "HSE06": 1.58, "PBEsol": 1.4}, {"member": "P_Si–Si_Hf(+1)", "note": "The Si is part of the defect itself, on no site of Si's own or sharing one, and has 5 O at 1.75 to 1.88 Å and 1 Si at 2.56 Å.", "r²SCAN": 2.68, "HSE06": 2.79, "PBEsol": 2.51}, {"member": "P_Si–Si_Hf(-1)", "note": "The Si is part of the defect itself, on no site of Si's own or sharing one, and has 3 O at 1.85 to 2.03 Å.", "r²SCAN": -1.53, "HSE06": -1.31, "PBEsol": -1.25}], "agreement": {"margin": 0.1, "all methods": {"on_each_member's_sign": {"agree": 4, "disagree": 0}, "on_each_pair's_order": {"agree": 6, "disagree": 0}}, "HSE06 against r²SCAN": {"on_each_member's_sign": {"agree": 4, "disagree": 0}, "on_each_pair's_order": {"agree": 6, "disagree": 0}, "mean_difference": 0.12, "mean_absolute_difference_as_percent_of_the_mean_size": 6.4, "mean_absolute_difference_in_changes_between_members_as_percent_of_their_mean_size": 3.9}, "PBEsol against r²SCAN": {"on_each_member's_sign": {"agree": 4, "disagree": 0}, "on_each_pair's_order": {"agree": 6, "disagree": 0}, "mean_difference": -0.0375, "mean_absolute_difference_as_percent_of_the_mean_size": 9.5, "mean_absolute_difference_in_changes_between_members_as_percent_of_their_mean_size": 10.6}}}, {"quantity": "the O 1s shift of any O that is bonded to H, or else of the defect's own O, or else of the one whose bonds it changes most, or if our count of bonds finds none, of the one within 5.5 Å that has the largest initial-state shift, against its own site in the perfect crystal (or, if it's on none, the mean of the sites), in eV", "methods_and_checks": ["Each is a ΔSCF shift in VASP, with a whole core hole, on r²SCAN's structure in a cell of 180 sites, and is positive for a higher binding energy. A small v is a vacancy. This method missed its lab check: r²SCAN's shifts of hosts' atoms were a mean 56% off those measured for the same bonds at surfaces, at interfaces and in films, mostly too large at charged defects and too small at neutral ones, and its shifts of guests were 89% off. That of Si–H in silicon had the wrong sign, and no metal's line was checked."], "members": [{"member": "Al_Si–Si_Hf(-1)", "note": "The O is on or near a site of its own, 1.7 Å from the nearest part of the defect, and has 1 Al at 1.74 Å and 2 Hf at 2.03 to 2.20 Å.", "r²SCAN": -1.25, "HSE06": -1.27, "PBEsol": -1.19}, {"member": "B_Si–Si_Hf(-1)", "note": "The O is on or near a site of its own, 1.4 Å from the nearest part of the defect, and has 1 B at 1.45 Å and 2 Hf at 2.11 to 2.19 Å.", "r²SCAN": -0.74, "HSE06": -0.75, "PBEsol": -0.69}, {"member": "P_Si–Si_Hf(+1)", "note": "The O is on or near a site of its own, 1.5 Å from the nearest part of the defect, and has 1 P at 1.51 Å and 1 Hf at 2.10 Å.", "r²SCAN": 0.67, "HSE06": 0.64, "PBEsol": 0.61}, {"member": "P_Si–Si_Hf(-1)", "note": "The O is on or near a site of its own, 1.5 Å from the nearest part of the defect, and has 1 P at 1.50 Å and 1 Hf at 2.19 Å. Another O's initial-state shift in r²SCAN is the other way, +0.60 eV against this one's -0.40.", "r²SCAN": -0.22, "HSE06": -0.2, "PBEsol": -0.2}], "agreement": {"margin": 0.1, "all methods": {"on_each_member's_sign": {"agree": 4, "disagree": 0}, "on_each_pair's_order": {"agree": 6, "disagree": 0}}, "HSE06 against r²SCAN": {"on_each_member's_sign": {"agree": 4, "disagree": 0}, "on_each_pair's_order": {"agree": 6, "disagree": 0}, "mean_difference": -0.01, "mean_absolute_difference_as_percent_of_the_mean_size": 2.8, "mean_absolute_difference_in_changes_between_members_as_percent_of_their_mean_size": 2.5}, "PBEsol against r²SCAN": {"on_each_member's_sign": {"agree": 4, "disagree": 0}, "on_each_pair's_order": {"agree": 6, "disagree": 0}, "mean_difference": 0.0175, "mean_absolute_difference_as_percent_of_the_mean_size": 6.6, "mean_absolute_difference_in_changes_between_members_as_percent_of_their_mean_size": 6.2}}}]}